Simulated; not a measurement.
{"material": "amorphous Si₈₈Ti₇Y₅ oxide", "family": "silicate, aluminate and oxynitride glasses", "design": {"Al": 0, "Mg": 0, "Sr": 0, "La": 0, "Y": 5, "Sc": 0, "Ta": 0, "Ti": 7, "nitrogen": 0}, "nominal_atomic_percent": {"Si": 29.58, "Ti": 2.35, "Y": 1.68, "O": 66.39}, "method": "One small cell of this glass, which a learned potential quenched from the melt. r²SCAN in the DFT code relaxed the atoms without spin, in a cell whose volume the potential had set, and HSE06 was run on the result. A gap lies between a cell's highest filled and lowest empty levels at Γ, so tail and defect states count. The formation energy is from the elements' crystals and O₂ and N₂ molecules, with no correction. The quench is many orders of magnitude faster than any real melt's, and the glass has no hydrogen or pores, so a deposited film may be denser or lighter. This composition may crystallise or unmix when it is really melted.", "check_against_measurements": "None of these values has been checked against measurements.", "atoms_in_the_cell": {"O": 53, "Si": 23, "Ti": 2, "Y": 2}, "shows_crystalline_order": false, "formation_energy_ev_per_atom": -2.97, "r2scan_gap_ev": 3.376, "hse06_gap_ev": 4.725, "relaxation": {"converged": true, "steps": 9, "energy_change_ev": -0.11, "largest_force_left_ev_per_angstrom": 0.053}, "structure_from_the_learned_potential": {"cubic_cell_side_angstrom": 10.704, "positions_angstrom": {"O": [[9.688, 9.426, 5.707], [9.246, 5.426, 3.363], [10.273, 5.35, 8.557], [3.454, 9.908, 9.97], [1.977, 6.759, 2.711], [8.711, 8.64, 3.436], [1.701, 2.099, 7.916], [5.358, 8.859, 8.499], [2.899, 1.841, 10.204], [2.068, 10.663, 1.339], [7.113, 4.484, 4.593], [1.071, 3.719, 10.093], [6.809, 3.798, 10.202], [10.588, 3.368, 2.164], [7.569, 8.908, 0.938], [4.532, 4.385, 5.087], [10.324, 0.705, 1.205], [0.252, 1.419, 5.757], [3.416, 5.306, 0.339], [5.988, 0.368, 7.09], [4.624, 9.184, 6.037], [5.68, 2.291, 3.848], [0.2, 7.455, 4.531], [4.533, 0.768, 1.261], [2.543, 0.245, 6.094], [7.26, 8.846, 6.647], [9.303, 3.202, 9.74], [2.395, 2.984, 5.627], [3.914, 10.568, 3.923], [2.212, 5.7, 5.093], [8.185, 3.567, 1.807], [7.731, 5.576, 8.406], [8.022, 1.401, 0.391], [5.264, 5.587, 9.064], [0.334, 9.772, 3.238], [2.531, 8.435, 4.843], [2.749, 3.867, 3.194], [8.327, 1.323, 6.175], [9.168, 1.317, 3.673], [6.637, 10.316, 3.041], [6.212, 2.862, 6.422], [9.501, 3.449, 5.113], [10.67, 9.044, 0.613], [7.065, 6.339, 0.153], [10.028, 5.268, 0.604], [3.319, 7.203, 9.187], [5.063, 8.105, 0.247], [7.388, 1.848, 8.596], [3.091, 4.272, 8.701], [8.964, 5.711, 6.09], [9.349, 7.633, 7.713], [6.398, 7.621, 2.513], [9.004, 10.086, 8.286]], "Si": [[9.51, 1.834, 5.192], [7.005, 1.608, 7.061], [1.75, 1.676, 6.324], [5.82, 9.466, 7.065], [9.083, 6.061, 7.662], [5.866, 3.501, 4.956], [7.821, 2.561, 9.957], [3.711, 5.596, 9.508], [9.443, 4.553, 2.006], [0.576, 10.106, 1.644], [3.23, 0.449, 0.315], [4.223, 8.514, 9.61], [6.443, 7.621, 0.871], [8.683, 4.8, 4.797], [10.118, 8.837, 4.243], [7.368, 8.951, 2.66], [3.343, 9.781, 5.235], [8.845, 9.051, 7.072], [6.721, 5.306, 9.628], [10.317, 4.428, 9.879], [2.247, 2.95, 9.188], [1.781, 7.082, 4.263], [2.94, 4.247, 4.731]], "Ti": [[5.168, 0.74, 2.983], [9.222, 1.975, 1.987]], "Y": [[9.057, 10.121, 10.386], [1.859, 4.916, 1.658]]}}, "structure_relaxed_by_dft": {"cubic_cell_side_angstrom": 10.704, "positions_angstrom": {"O": [[9.655, 9.43, 5.684], [9.262, 5.411, 3.36], [10.295, 5.337, 8.546], [3.445, 9.907, 9.956], [1.939, 6.778, 2.731], [8.713, 8.588, 3.414], [1.714, 2.097, 7.915], [5.364, 8.858, 8.502], [2.883, 1.841, 10.209], [2.05, 10.654, 1.33], [7.12, 4.43, 4.545], [1.082, 3.731, 10.082], [6.769, 3.807, 10.203], [10.587, 3.347, 2.191], [7.546, 8.889, 0.94], [4.543, 4.383, 5.101], [10.301, 0.683, 1.222], [0.256, 1.402, 5.778], [3.481, 5.334, 0.323], [6.015, 0.362, 7.129], [4.622, 9.211, 6.036], [5.652, 2.268, 3.851], [0.205, 7.459, 4.573], [4.521, 0.751, 1.256], [2.574, 0.291, 6.062], [7.243, 8.819, 6.629], [9.292, 3.217, 9.786], [2.371, 3.018, 5.618], [3.938, 10.571, 3.901], [2.253, 5.74, 5.126], [8.191, 3.562, 1.794], [7.771, 5.591, 8.466], [8.004, 1.403, 0.392], [5.276, 5.62, 9.014], [0.33, 9.751, 3.237], [2.525, 8.48, 4.819], [2.765, 3.918, 3.209], [8.336, 1.327, 6.181], [9.164, 1.313, 3.691], [6.654, 10.31, 3.038], [6.214, 2.851, 6.41], [9.536, 3.442, 5.104], [10.656, 9.039, 0.605], [7.021, 6.333, 0.18], [10.054, 5.262, 0.619], [3.313, 7.206, 9.163], [5.028, 8.102, 0.248], [7.417, 1.901, 8.595], [3.114, 4.268, 8.692], [8.923, 5.671, 6.094], [9.362, 7.622, 7.67], [6.355, 7.622, 2.529], [8.965, 10.055, 8.277]], "Si": [[9.519, 1.834, 5.206], [7.015, 1.616, 7.068], [1.76, 1.703, 6.313], [5.822, 9.468, 7.07], [9.096, 6.046, 7.657], [5.86, 3.479, 4.948], [7.805, 2.587, 9.988], [3.727, 5.604, 9.488], [9.449, 4.534, 2.006], [0.563, 10.089, 1.644], [3.22, 0.439, 0.312], [4.214, 8.51, 9.596], [6.396, 7.621, 0.891], [8.681, 4.766, 4.78], [10.113, 8.82, 4.238], [7.357, 8.922, 2.662], [3.35, 9.804, 5.226], [8.825, 9.039, 7.049], [6.704, 5.316, 9.635], [10.327, 4.428, 9.885], [2.26, 2.959, 9.178], [1.79, 7.095, 4.287], [2.95, 4.283, 4.747]], "Ti": [[5.179, 0.728, 2.973], [9.245, 1.976, 2.011]], "Y": [[9.043, 10.116, 10.384], [1.915, 4.958, 1.656]]}}, "run_times": ["a learned potential's quench at 7 K/ps in LAMMPS, 4 melts to a run, 4 runs (399 to 401 atoms): 3,579 to 3,643 s each on 4 vCPUs (AMD EPYC).", "a learned potential's quench of 6 small cells in LAMMPS (80 atoms): 177 s on 4 vCPUs (AMD EPYC).", "r²SCAN relaxation, 6 runs (80 atoms): 39 to 77 s each on 16 vCPUs (AMD EPYC, Intel Xeon).", "r²SCAN single point, 6 runs (80 atoms): 6 to 13 s each on 16 vCPUs (AMD EPYC, Intel Xeon).", "HSE06 single point, 6 runs (80 atoms): 13 to 30 s each on 16 vCPUs (AMD EPYC, Intel Xeon)."]}